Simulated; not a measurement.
{"material": "P-4m2 InGaAs₂(112) [zincblende (110)] on I4₁/amd ScVO₄(101)", "family": "junctions of semiconductors and insulators", "design": {"substrate": "ScVO4", "film": "InGaAs2", "fit": 1}, "method": "One abrupt interface between two stoichiometric slabs in vacuum, at 0 K, with the film strained to the substrate. Indices are on the axes of each space group's standard setting. Each crystal was relaxed beforehand in r²SCAN+rVV10 in VASP. The learned potential PET-MAD ranked its faces and endings, and with D3 chose the arrangement, and but for magnetic metals and some other magnets set the film's thinning and inner displacements and each slab's far face, which DFT holds as they are. r²SCAN+rVV10 in our DFT code (PAW, 480 eV, dipole correction) relaxed up to 6 Å on each side of the interface, and the same atoms of each slab alone, for up to three pairs of endings. The values are those of the pair with the highest work of separation less the cost of its two cuts, which is the potential's less what the bare slabs gain in DFT. Band edges are those of the unstrained bulk crystals in HSE06, plus any spin–orbit shift from r²SCAN in VASP, lined up by the atoms' potentials in each slab's middle, and followed to the interface along any field there.", "check_against_measurements": {"summary": "The valence offsets were compared with published measurements on 103 pairs, whatever face was measured, and the conduction offsets on 40, many of them derived from measured gaps. They were 0.91 and 0.93 eV off (root mean square). Half of the valence offsets were within 0.38 eV, but 19 missed by over 1 eV, and the worst by 3.9 eV. Sorted afterwards, those with a face that is said to be made neutral by a partly filled plane, or with a warning of a field, did no better than predicting no change, and those with a gap of over 6 eV were about 1.2 eV off. The work and the dipole are unchecked. About a fifth of the library was added after this comparison: most of its magnets, ordered alloys and semimetals, every crystal of over 24 atoms, and those with Pr, Nd or a noble gas.", "properties": {"valence offset": {"bar": "missed, with a mean error in a change of 0.92 eV, against a bar of 0.35 and 1.76 for predicting no change", "least_change_taken_as_resolved": "0.95 eV"}, "conduction offset": {"bar": "missed, with a mean error in a change of 0.70 eV, against a bar of 0.35 and 1.42 for predicting no change", "least_change_taken_as_resolved": "0.95 eV"}}}, "warnings": ["InGaAs₂ is a small ordered cell, which stands for a crystal whose mixed atoms are usually disordered. Its gap and band edges may differ from a random one's by a few tenths of an eV.", "Nothing tests how far the two crystals would react in time, or whether this interface could be grown. Other faces, endings or oxygen contents can give very different values."], "caution": "Some of these results are doubtful; see the notes after them.", "substrate": {"formula": "ScVO4", "space_group": "I4_1/amd", "lattice_lengths_A": [6.775, 6.775, 6.118], "face": "(101)", "cells_in_the_ending": 1, "outer_planes_before_relaxing": "Sc, O₃ at 0.4 Å, VO at 1.1 Å, VO at 2.3 Å", "on_the_relaxed_bare_face": "each element's outermost atom lies at a depth of 0.0 Å for O, 0.2 Å for Sc and 0.8 Å for V", "hse06_gap_eV": 4.14, "r2scan_rvv10_gap_without_spin_orbit_coupling_eV": 2.99, "spin_orbit_coupling_included": false, "bare_ionisation_energy_eV": 7.41, "bare_electron_affinity_eV": 3.27}, "film": {"formula": "InGaAs2", "space_group": "P-4m2", "lattice_lengths_A": [4.129, 4.129, 5.929], "face": "(112)", "cells_in_the_ending": 1, "outer_planes_before_relaxing": "InGaAs₂, InGaAs₂ at 2.2 Å", "on_the_relaxed_bare_face": "each element's outermost atom lies at a depth of 0.0 Å for As, 0.8 Å for In and 0.9 Å for Ga", "note": "The lattice lengths are the unstrained crystal's, and the bare levels the strained film's.", "hse06_gap_eV": 0.56, "r2scan_rvv10_gap_without_spin_orbit_coupling_eV": 0.33, "spin_orbit_coupling_included": true, "bare_ionisation_energy_eV": 4.99, "bare_electron_affinity_eV": 4.43}, "fit": "2 cells of InGaAs₂(112) on 3 of ScVO₄(101), with [1-10] along [1-1-1], in 92.8 Å² and 232 atoms; the film is strained by +0.0% and −4.5% in the plane and +1.8% along its normal", "values": {"valence_offset_eV": 3.48, "conduction_offset_eV": -0.1, "work_of_separation_J_per_m2": 0.45, "shortest_distance_across_A": 2.11, "interface_dipole_eV": 1.07, "alignment": "between types I and II, as the two conduction edges are nearly level"}, "standard_errors": {}, "definitions": {"valence_offset_eV": "The film's valence edge less the substrate's.", "conduction_offset_eV": "The film's conduction edge less the substrate's.", "work_of_separation_J_per_m2": "The energy to part the interface into two relaxed slabs, with the film still strained.", "shortest_distance_across_A": "The shortest distance between an atom of the substrate and one of the film.", "interface_dipole_eV": "How far joining raises the film's levels against the substrate's, from where a common vacuum level puts them."}, "search": ["the learned potential PET-MAD, with D3's dispersion, relaxed 32 placings, and has a work of separation of 0.52 J/m² for this one", "ScVO₄ ends, before relaxing and in one cell of its face, in Sc, O₃ at 0.4 Å, VO at 1.1 Å, VO at 2.3 Å", "InGaAs₂ ends, before relaxing and in one cell of its face, in InGaAs₂, InGaAs₂ at 2.2 Å", "InGaAs₂'s indices are on its ordered cell's axes, and its (112) is the (110) face of its parent zincblende"], "other_endings": [], "bonding": "shortest distance across 2.11 Å (Ga–O, the film's atom first); contacts within 1.17 times their covalent radii and 0.7 Å of both atoms' shortest: Ga–O 1.1 per nm² at 2.11 Å, In–O 1.1 per nm² at 2.33 Å, As–Sc 2.2 per nm² at 2.76–2.84 Å", "structure": {"cell_A": [[5.684, 0.0, 0.0], [-0.746, 16.321, 0.0], [0.0, 0.0, 53.76]], "symbols": "Sc O O O O V V O O O O Sc Sc O O O O V V O O O O Sc Sc O O O O V V O O O O Sc Sc O O O O V V O O O O Sc Sc O O O O V V O O O O Sc Sc O O O O V V O O O O Sc Sc O O O O V V O O O O Sc Sc O O O O V V O O O O Sc Sc O O O O V V O O O O Sc Sc O O O O V V O O O O Sc Sc O O O O V V O O O O Sc Sc O O O O V V O O O O Sc As In Ga As As In Ga As As In Ga As As In Ga As As In Ga As As In Ga As As In Ga As As In Ga As As In Ga As As In Ga As As In Ga As As In Ga As As In Ga As As In Ga As As In Ga As As In Ga As As In Ga As As In Ga As As In Ga As As In Ga As As In Ga As As In Ga As", "substrate_atoms": 144, "positions_from_the_learned_potential_A": [[1.3, 0.97, 6.76], [5.57, 2.42, 6.51], [3.92, 4.63, 6.52], [1.24, 5.14, 7.03], [2.87, 2.13, 7.21], [4.25, 3.16, 7.28], [1.34, 5.21, 8.67], [1.1, 0.82, 8.77], [4.39, 3.26, 9.01], [3.98, 0.38, 9.43], [1.52, 3.7, 9.43], [2.61, 1.94, 9.74], [5.36, 3.98, 10.84], [2.27, 0.04, 11.21], [0.7, 2.16, 11.21], [3.55, 2.64, 11.44], [1.18, 5.09, 11.93], [0.9, 0.67, 12.0], [3.74, 2.78, 13.13], [5.11, 3.79, 13.2], [1.09, 0.81, 13.68], [2.37, 3.39, 13.94], [3.93, 1.29, 13.94], [0.9, 4.89, 14.27], [2.1, 1.56, 15.4], [0.62, 3.05, 15.72], [4.75, 5.15, 15.72], [0.26, 0.19, 15.98], [3.57, 2.65, 16.47], [4.94, 3.67, 16.54], [0.45, 0.33, 17.67], [1.82, 1.35, 17.74], [5.07, 3.72, 18.28], [4.76, 0.97, 18.41], [2.31, 4.29, 18.43], [3.26, 2.4, 18.67], [0.54, 4.57, 19.87], [3.14, 0.68, 20.23], [1.76, 2.84, 20.22], [5.36, 3.59, 21.58], [0.31, 0.35, 20.85], [1.76, 1.32, 21.0], [4.82, 3.43, 23.15], [0.1, 4.53, 24.2], [1.84, 1.33, 22.65], [3.25, 4.0, 23.16], [5.01, 1.76, 23.73], [0.09, 0.03, 22.87], [2.95, 6.41, 6.76], [1.53, 7.86, 6.51], [-0.12, 10.07, 6.52], [2.88, 10.58, 7.03], [4.52, 7.57, 7.21], [0.21, 8.6, 7.28], [2.98, 10.65, 8.67], [2.74, 6.26, 8.77], [0.35, 8.7, 9.01], [-0.06, 5.82, 9.43], [3.16, 9.14, 9.43], [4.25, 7.38, 9.74], [1.33, 9.42, 10.84], [3.92, 5.48, 11.21], [2.35, 7.6, 11.21], [5.2, 8.08, 11.44], [2.82, 10.53, 11.93], [2.55, 6.11, 12.0], [-0.3, 8.22, 13.13], [1.07, 9.23, 13.2], [2.74, 6.25, 13.68], [4.02, 8.83, 13.94], [-0.1, 6.73, 13.94], [2.55, 10.33, 14.27], [3.74, 7.0, 15.4], [2.27, 8.49, 15.72], [0.71, 10.59, 15.72], [1.9, 5.63, 15.98], [5.22, 8.09, 16.47], [0.9, 9.11, 16.54], [2.1, 5.77, 17.67], [3.46, 6.79, 17.74], [1.03, 9.2, 18.27], [0.74, 6.36, 18.54], [3.9, 9.71, 18.48], [4.92, 7.89, 18.84], [2.1, 9.94, 19.9], [4.59, 5.9, 20.21], [3.02, 8.06, 20.21], [0.07, 8.54, 20.77], [1.81, 5.55, 21.19], [3.25, 6.57, 21.02], [0.38, 8.72, 22.43], [1.78, 9.71, 22.38], [3.53, 6.76, 22.63], [4.79, 9.45, 23.45], [0.77, 7.28, 23.19], [1.86, 5.55, 23.32], [4.6, 11.85, 6.76], [3.18, 13.3, 6.51], [1.53, 15.51, 6.52], [4.53, 16.02, 7.03], [0.48, 13.01, 7.21], [1.86, 14.04, 7.28], [4.63, 16.09, 8.67], [4.39, 11.7, 8.77], [2.0, 14.14, 9.01], [1.59, 11.26, 9.43], [4.81, 14.58, 9.43], [0.22, 12.82, 9.74], [2.97, 14.86, 10.84], [-0.12, 10.92, 11.21], [3.99, 13.04, 11.21], [1.16, 13.52, 11.44], [4.47, 15.97, 11.93], [4.19, 11.55, 12.0], [1.35, 13.66, 13.13], [2.72, 14.67, 13.2], [4.38, 11.69, 13.68], [-0.02, 14.27, 13.94], [1.54, 12.17, 13.94], [4.19, 15.77, 14.27], [-0.3, 12.44, 15.4], [3.91, 13.93, 15.72], [2.35, 16.03, 15.72], [3.55, 11.07, 15.98], [1.18, 13.53, 16.47], [2.55, 14.55, 16.54], [3.74, 11.21, 17.67], [5.11, 12.23, 17.74], [2.71, 14.68, 18.24], [2.37, 11.83, 18.46], [-0.13, 15.17, 18.47], [0.91, 13.33, 18.8], [3.74, 15.39, 19.93], [0.69, 11.46, 20.27], [4.77, 13.57, 20.25], [1.84, 14.11, 20.57], [3.61, 10.98, 20.92], [4.98, 12.07, 21.02], [2.05, 14.24, 22.26], [3.47, 15.27, 22.19], [5.05, 12.13, 22.68], [0.69, 14.91, 23.04], [2.35, 12.72, 22.91], [3.3, 10.94, 22.98], [3.15, 7.27, 47.25], [4.41, 5.14, 46.47], [4.55, 1.11, 46.41], [3.14, 2.97, 47.05], [0.69, 1.11, 44.82], [1.92, 7.2, 44.89], [2.05, 3.1, 44.83], [0.53, 5.04, 44.64], [3.43, 3.14, 42.75], [4.99, 1.06, 42.61], [4.78, 5.15, 42.63], [3.23, 7.07, 42.59], [0.5, 5.15, 40.62], [2.08, 3.09, 40.52], [1.86, 7.15, 40.53], [0.71, 0.93, 40.43], [3.25, 7.16, 38.51], [4.83, 5.1, 38.41], [4.98, 1.0, 38.41], [3.46, 2.94, 38.32], [0.69, 1.01, 36.39], [1.9, 7.11, 36.29], [2.05, 3.01, 36.3], [0.53, 4.94, 36.2], [3.44, 3.02, 34.27], [5.02, 0.96, 34.17], [4.8, 5.02, 34.18], [3.28, 6.95, 34.08], [0.51, 5.03, 32.16], [2.09, 2.97, 32.06], [1.86, 7.03, 32.06], [0.72, 0.8, 31.96], [3.22, 7.08, 30.04], [4.8, 5.04, 29.96], [5.01, 0.83, 29.93], [3.54, 2.8, 29.95], [0.7, 0.93, 27.91], [1.97, 6.96, 27.75], [2.07, 2.93, 28.02], [0.55, 4.83, 27.84], [2.98, 3.02, 25.84], [4.43, 8.98, 25.6], [4.72, 4.76, 25.92], [3.27, 6.68, 25.53], [2.78, 15.43, 47.25], [4.03, 13.3, 46.47], [4.18, 9.27, 46.41], [2.76, 11.13, 47.05], [0.31, 9.27, 44.82], [1.54, 15.37, 44.89], [1.68, 11.26, 44.83], [0.16, 13.2, 44.64], [3.05, 11.3, 42.75], [4.62, 9.22, 42.61], [4.4, 13.31, 42.63], [2.85, 15.23, 42.59], [0.13, 13.31, 40.62], [1.71, 11.25, 40.52], [1.48, 15.31, 40.53], [0.34, 9.09, 40.43], [2.88, 15.32, 38.51], [4.46, 13.26, 38.41], [4.61, 9.16, 38.41], [3.09, 11.1, 38.32], [0.32, 9.17, 36.39], [1.53, 15.27, 36.29], [1.67, 11.17, 36.3], [0.15, 13.1, 36.2], [3.07, 11.18, 34.27], [4.65, 9.12, 34.17], [4.42, 13.18, 34.18], [2.9, 15.11, 34.08], [0.14, 13.19, 32.16], [1.71, 11.13, 32.06], [1.49, 15.19, 32.06], [0.34, 8.96, 31.96], [2.83, 15.21, 29.99], [4.45, 13.18, 29.94], [4.64, 9.03, 29.88], [3.11, 10.97, 29.84], [0.3, 8.99, 27.78], [1.61, 15.23, 27.62], [1.67, 10.97, 27.82], [0.28, 13.01, 27.8], [2.9, 11.11, 25.73], [4.64, 1.11, 25.93], [4.18, 13.1, 26.2], [3.01, 15.01, 25.37]], "relaxed_positions_A": [[1.3, 0.97, 6.76], [5.57, 2.42, 6.51], [3.92, 4.63, 6.52], [1.24, 5.14, 7.03], [2.87, 2.13, 7.21], [4.25, 3.16, 7.28], [1.34, 5.21, 8.67], [1.1, 0.82, 8.77], [4.39, 3.26, 9.01], [3.98, 0.38, 9.43], [1.52, 3.7, 9.43], [2.61, 1.94, 9.74], [5.36, 3.98, 10.84], [2.27, 0.04, 11.21], [0.7, 2.16, 11.21], [3.55, 2.64, 11.44], [1.18, 5.09, 11.93], [0.9, 0.67, 12.0], [3.74, 2.78, 13.13], [5.11, 3.79, 13.2], [1.09, 0.81, 13.68], [2.37, 3.39, 13.94], [3.93, 1.29, 13.94], [0.9, 4.89, 14.27], [2.1, 1.56, 15.4], [0.62, 3.05, 15.72], [4.75, 5.15, 15.72], [0.26, 0.19, 15.98], [3.57, 2.65, 16.47], [4.94, 3.67, 16.54], [0.45, 0.33, 17.67], [1.82, 1.35, 17.74], [5.08, 3.73, 18.27], [4.76, 0.96, 18.41], [2.32, 4.29, 18.43], [3.26, 2.39, 18.71], [0.53, 4.58, 19.88], [3.12, 0.69, 20.22], [1.77, 2.84, 20.21], [5.34, 3.57, 21.51], [0.3, 0.36, 20.85], [1.75, 1.32, 21.01], [4.81, 3.45, 23.09], [0.1, 4.53, 24.13], [1.84, 1.33, 22.66], [3.23, 4.01, 23.09], [4.98, 1.78, 23.66], [0.07, 0.04, 22.89], [2.95, 6.41, 6.76], [1.53, 7.86, 6.51], [-0.12, 10.07, 6.52], [2.88, 10.58, 7.03], [4.52, 7.57, 7.21], [0.21, 8.6, 7.28], [2.98, 10.65, 8.67], [2.74, 6.26, 8.77], [0.35, 8.7, 9.01], [-0.06, 5.82, 9.43], [3.16, 9.14, 9.43], [4.25, 7.38, 9.74], [1.33, 9.42, 10.84], [3.92, 5.48, 11.21], [2.35, 7.6, 11.21], [5.2, 8.08, 11.44], [2.82, 10.53, 11.93], [2.55, 6.11, 12.0], [-0.3, 8.22, 13.13], [1.07, 9.23, 13.2], [2.74, 6.25, 13.68], [4.02, 8.83, 13.94], [-0.1, 6.73, 13.94], [2.55, 10.33, 14.27], [3.74, 7.0, 15.4], [2.27, 8.49, 15.72], [0.71, 10.59, 15.72], [1.9, 5.63, 15.98], [5.22, 8.09, 16.47], [0.9, 9.11, 16.54], [2.1, 5.77, 17.67], [3.46, 6.79, 17.74], [1.05, 9.22, 18.25], [0.74, 6.37, 18.52], [3.91, 9.71, 18.46], [4.91, 7.89, 18.87], [2.08, 9.91, 19.94], [4.6, 5.93, 20.19], [3.04, 8.07, 20.21], [0.11, 8.57, 20.71], [1.81, 5.57, 21.18], [3.25, 6.57, 21.03], [0.4, 8.73, 22.4], [1.81, 9.73, 22.32], [3.57, 6.79, 22.62], [4.82, 9.46, 23.39], [0.79, 7.3, 23.16], [1.84, 5.54, 23.34], [4.6, 11.85, 6.76], [3.18, 13.3, 6.51], [1.53, 15.51, 6.52], [4.53, 16.02, 7.03], [0.48, 13.01, 7.21], [1.86, 14.04, 7.28], [4.63, 16.09, 8.67], [4.39, 11.7, 8.77], [2.0, 14.14, 9.01], [1.59, 11.26, 9.43], [4.81, 14.58, 9.43], [0.22, 12.82, 9.74], [2.97, 14.86, 10.84], [-0.12, 10.92, 11.21], [3.99, 13.04, 11.21], [1.16, 13.52, 11.44], [4.47, 15.97, 11.93], [4.19, 11.55, 12.0], [1.35, 13.66, 13.13], [2.72, 14.67, 13.2], [4.38, 11.69, 13.68], [-0.02, 14.27, 13.94], [1.54, 12.17, 13.94], [4.19, 15.77, 14.27], [-0.3, 12.44, 15.4], [3.91, 13.93, 15.72], [2.35, 16.03, 15.72], [3.55, 11.07, 15.98], [1.18, 13.53, 16.47], [2.55, 14.55, 16.54], [3.74, 11.21, 17.67], [5.11, 12.23, 17.74], [2.73, 14.7, 18.22], [2.38, 11.85, 18.44], [-0.11, 15.17, 18.46], [0.91, 13.33, 18.82], [3.73, 15.39, 19.95], [0.69, 11.48, 20.26], [4.78, 13.58, 20.23], [1.86, 14.12, 20.55], [3.61, 11.0, 20.89], [4.97, 12.08, 21.02], [2.05, 14.24, 22.25], [3.47, 15.28, 22.15], [5.05, 12.15, 22.67], [0.67, 14.9, 22.99], [2.35, 12.72, 22.87], [3.31, 10.94, 22.99], [3.17, 7.24, 47.24], [4.42, 5.11, 46.46], [4.57, 1.08, 46.4], [3.15, 2.94, 47.04], [0.7, 1.08, 44.81], [1.93, 7.18, 44.89], [2.07, 3.08, 44.82], [0.55, 5.01, 44.63], [3.44, 3.11, 42.75], [5.01, 1.04, 42.6], [4.79, 5.12, 42.62], [3.24, 7.04, 42.58], [0.52, 5.12, 40.62], [2.1, 3.06, 40.52], [1.87, 7.12, 40.52], [0.73, 0.9, 40.43], [3.27, 7.13, 38.5], [4.85, 5.07, 38.4], [5.0, 0.97, 38.41], [3.48, 2.91, 38.31], [0.71, 0.98, 36.38], [1.91, 7.08, 36.28], [2.06, 2.98, 36.29], [0.54, 4.92, 36.19], [3.46, 2.99, 34.27], [5.04, 0.93, 34.17], [4.81, 4.99, 34.17], [3.29, 6.93, 34.08], [0.53, 5.0, 32.15], [2.1, 2.94, 32.05], [1.88, 7.0, 32.06], [0.73, 0.77, 31.96], [3.22, 7.06, 30.01], [4.81, 5.03, 29.97], [5.03, 0.81, 29.95], [3.56, 2.78, 29.94], [0.71, 0.92, 27.9], [1.97, 6.95, 27.72], [2.09, 2.92, 28.02], [0.55, 4.81, 27.83], [2.97, 3.02, 25.82], [4.42, 9.01, 25.64], [4.71, 4.74, 25.93], [3.3, 6.68, 25.49], [2.8, 15.4, 47.24], [4.05, 13.27, 46.46], [4.19, 9.24, 46.4], [2.78, 11.1, 47.04], [0.33, 9.24, 44.81], [1.56, 15.34, 44.89], [1.69, 11.24, 44.82], [0.18, 13.17, 44.63], [3.07, 11.27, 42.75], [4.64, 9.2, 42.6], [4.42, 13.28, 42.62], [2.87, 15.2, 42.58], [0.15, 13.28, 40.62], [1.72, 11.22, 40.52], [1.5, 15.28, 40.52], [0.35, 9.06, 40.43], [2.9, 15.29, 38.5], [4.47, 13.23, 38.4], [4.62, 9.13, 38.41], [3.1, 11.07, 38.31], [0.34, 9.14, 36.38], [1.54, 15.24, 36.28], [1.69, 11.14, 36.29], [0.17, 13.08, 36.19], [3.09, 11.15, 34.27], [4.66, 9.09, 34.17], [4.44, 13.15, 34.17], [2.92, 15.09, 34.08], [0.15, 13.16, 32.15], [1.73, 11.1, 32.05], [1.51, 15.16, 32.06], [0.36, 8.93, 31.96], [2.84, 15.19, 29.97], [4.47, 13.17, 29.93], [4.65, 9.01, 29.9], [3.14, 10.95, 29.83], [0.31, 8.98, 27.79], [1.62, 15.22, 27.62], [1.68, 10.96, 27.85], [0.29, 12.99, 27.78], [2.86, 11.12, 25.7], [4.62, 1.09, 25.97], [4.2, 13.08, 26.17], [3.02, 15.01, 25.34]], "largest_force_eV_per_A": 0.018}, "notes_on_the_results": {"warnings": ["The joined cell has rearranged, moving an atom of O in ScVO₄ by 1.9 Å, and another search could end elsewhere."]}, "run_times": ["structure search with the learned potential PET-MAD and D3 (232 atoms): 673 s on 16 vCPUs (AMD EPYC).", "r²SCAN+rVV10 potentials and edges of a bulk crystal in our DFT code, 2 runs (4 to 12 atoms): 6 to 7 s each on 16 vCPUs (AMD EPYC).", "HSE06 band edges of a bulk crystal in our DFT code, 2 runs (4 to 12 atoms): 7 to 10 s each on 16 vCPUs (AMD EPYC).", "r²SCAN+rVV10 relaxation of a slab in our DFT code, 3 runs (88 to 232 atoms): 148 to 1,138 s each on 16 vCPUs (AMD EPYC).", "r²SCAN+rVV10 single point of a slab in our DFT code, 3 runs (88 to 232 atoms): 109 to 932 s each on 16 vCPUs (AMD EPYC, Intel Xeon)."]}